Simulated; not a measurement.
{"material": "I-43m Ca₄Al₆O₁₃(100) on I4/mmm Ba₂ZrO₄(001)", "family": "junctions of semiconductors and insulators", "design": {"substrate": "Ba2ZrO4", "film": "Ca4Al6O13", "fit": 1}, "method": "One abrupt interface between two stoichiometric slabs in vacuum, at 0 K, with the film strained to the substrate. Indices are on the axes of each space group's standard setting. Each crystal was relaxed beforehand in r²SCAN+rVV10 in VASP. The learned potential PET-MAD ranked its faces and endings, and with D3 chose the arrangement, and but for magnetic metals and some other magnets set the film's thinning and inner displacements and each slab's far face, which DFT holds as they are. r²SCAN+rVV10 in our DFT code (PAW, 480 eV, dipole correction) relaxed up to 6 Å on each side of the interface, and the same atoms of each slab alone, for up to three pairs of endings. The values are those of the pair with the highest work of separation less the cost of its two cuts, which is the potential's less what the bare slabs gain in DFT. Band edges are those of the unstrained bulk crystals in HSE06, plus any spin–orbit shift from r²SCAN in VASP, lined up by the atoms' potentials in each slab's middle, and followed to the interface along any field there.", "check_against_measurements": {"summary": "The valence offsets were compared with published measurements on 103 pairs, whatever face was measured, and the conduction offsets on 40, many of them derived from measured gaps. They were 0.91 and 0.93 eV off (root mean square). Half of the valence offsets were within 0.38 eV, but 19 missed by over 1 eV, and the worst by 3.9 eV. Sorted afterwards, those with a face that is said to be made neutral by a partly filled plane, or with a warning of a field, did no better than predicting no change, and those with a gap of over 6 eV were about 1.2 eV off. The work and the dipole are unchecked. About a fifth of the library was added after this comparison: most of its magnets, ordered alloys and semimetals, every crystal of over 24 atoms, and those with Pr, Nd or a noble gas.", "properties": {"valence offset": {"bar": "missed, with a mean error in a change of 0.92 eV, against a bar of 0.35 and 1.76 for predicting no change", "least_change_taken_as_resolved": "0.95 eV"}, "conduction offset": {"bar": "missed, with a mean error in a change of 0.70 eV, against a bar of 0.35 and 1.42 for predicting no change", "least_change_taken_as_resolved": "0.95 eV"}}}, "known_limit": "Our DFT code often warns that a k-mesh, which is shifted off Γ, lacks the crystal's symmetry. For 107 bulk crystals with that warning, the HSE06 gaps were within 0.1 eV of VASP's. Its effect on the slabs is untested.", "warnings": ["Nothing tests how far the two crystals would react in time, or whether this interface could be grown. Other faces, endings or oxygen contents can give very different values."], "caution": "Some of these results are doubtful; see the notes after them.", "substrate": {"formula": "Ba2ZrO4", "space_group": "I4/mmm", "lattice_lengths_A": [4.182, 4.182, 13.431], "face": "(001)", "cells_in_the_ending": 1, "outer_planes_before_relaxing": "BaO, ZrO₂ at 2.1 Å", "on_the_relaxed_bare_face": "each element's outermost atom lies at a depth of 0.0 Å for O, 0.1 Å for Ba and 2.1 Å for Zr", "hse06_gap_eV": 4.61, "r2scan_rvv10_gap_without_spin_orbit_coupling_eV": 3.61, "spin_orbit_coupling_included": true, "bare_ionisation_energy_eV": 4.72, "bare_electron_affinity_eV": 0.11}, "film": {"formula": "Ca4Al6O13", "space_group": "I-43m", "lattice_lengths_A": [8.784, 8.784, 8.784], "face": "(100)", "cells_in_the_ending": 1, "outer_planes_before_relaxing": "CaO, Al at 1.0 Å, CaO₃ at 1.9 Å, O₂ at 2.4 Å (the cut goes through a plane of Ca₂O₄, and leaves it partly filled, with CaO)", "on_the_relaxed_bare_face": "each element's outermost atom lies at a depth of 0.0 Å for O, 0.5 Å for Al and 1.2 Å for Ca", "note": "The lattice lengths are the unstrained crystal's, and the bare levels the strained film's.", "hse06_gap_eV": 5.6, "r2scan_rvv10_gap_without_spin_orbit_coupling_eV": 4.43, "spin_orbit_coupling_included": false, "bare_ionisation_energy_eV": 7.17, "bare_electron_affinity_eV": 1.57}, "fit": "1 cell of Ca₄Al₆O₁₃(100) on 4 of Ba₂ZrO₄(001), with [001] along [010], in 69.9 Å² and 199 atoms; the film is strained by −4.8% and −4.8% in the plane and +4.8% along its normal", "values": {"valence_offset_eV": -1.09, "conduction_offset_eV": -0.1, "work_of_separation_J_per_m2": 1.25, "shortest_distance_across_A": 1.78, "interface_dipole_eV": 1.36, "alignment": "between types I and II, as the two conduction edges are nearly level"}, "standard_errors": {}, "definitions": {"valence_offset_eV": "The film's valence edge less the substrate's.", "conduction_offset_eV": "The film's conduction edge less the substrate's.", "work_of_separation_J_per_m2": "The energy to part the interface into two relaxed slabs, with the film still strained.", "shortest_distance_across_A": "The shortest distance between an atom of the substrate and one of the film.", "interface_dipole_eV": "How far joining raises the film's levels against the substrate's, from where a common vacuum level puts them."}, "search": ["the learned potential PET-MAD, with D3's dispersion, relaxed 32 placings, and has a work of separation of 1.32 J/m² for this one", "Ba₂ZrO₄ ends, before relaxing and in one cell of its face, in BaO, ZrO₂ at 2.1 Å", "Ca₄Al₆O₁₃ ends, before relaxing and in one cell of its face, in CaO, Al at 1.0 Å, CaO₃ at 1.9 Å, O₂ at 2.4 Å (the cut goes through a plane of Ca₂O₄, and leaves it partly filled, with CaO)"], "other_endings": [], "bonding": "shortest distance across 1.78 Å (Al–O, the film's atom first); contacts within 1.17 times their covalent radii and 0.7 Å of both atoms' shortest: Al–O 1.4 per nm² at 1.78 Å, Ca–O 2.9 per nm² at 2.28–2.44 Å, O–Ba 8.6 per nm² at 2.45–3.17 Å, Al–Ba 1.4 per nm² at 3.60 Å", "structure": {"cell_A": [[8.363, 0.0, 0.0], [0.0, 8.363, 0.0], [0.0, 0.0, 56.0]], "symbols": "O Ba Zr O O Ba O O Ba Zr O O Ba O O Ba Zr O O Ba O O Ba Zr O O Ba O O Ba Zr O O Ba O O Ba Zr O O Ba O O Ba Zr O O Ba O O Ba Zr O O Ba O O Ba Zr O O Ba O O Ba Zr O O Ba O O Ba Zr O O Ba O O Ba Zr O O Ba O O Ca Al Ca O O O O O Al Al Al Al O O O O O O O Ca Ca Al Al Ca Ca O O O O O O Al Al Al Al O O O O O O O Ca Ca Al Al Ca Ca O O O O O O Al Al Al Al O O O O O O O Ca Ca Al Al Ca Ca O O O O O O Al Al Al Al O O O O O O O Ca Ca Al Al Ca Ca O O O O O O Al Al Al Al O O O O O O Ca Al Ca O", "substrate_atoms": 84, "positions_from_the_learned_potential_A": [[8.35, 0.0, 6.99], [2.09, 2.09, 7.11], [8.36, 0.0, 9.06], [2.09, 8.36, 9.06], [8.36, 2.09, 9.06], [2.09, 2.09, 11.06], [8.36, 0.01, 11.21], [2.09, 2.09, 13.67], [0.0, 0.0, 13.8], [2.09, 2.09, 15.79], [0.0, 2.09, 15.79], [2.09, 0.0, 15.79], [0.0, 0.0, 17.77], [2.09, 2.09, 17.91], [8.28, 8.26, 20.42], [2.06, 2.1, 20.49], [8.35, 8.32, 22.6], [2.07, 0.02, 22.42], [0.01, 2.07, 22.41], [2.11, 2.17, 24.13], [8.29, 0.01, 24.69], [8.35, 4.19, 6.99], [2.09, 6.28, 7.11], [8.36, 4.18, 9.06], [2.09, 4.18, 9.06], [8.36, 6.27, 9.06], [2.09, 6.27, 11.06], [8.36, 4.19, 11.21], [2.09, 6.27, 13.67], [0.0, 4.18, 13.8], [2.09, 6.27, 15.79], [0.0, 6.27, 15.79], [2.09, 4.18, 15.79], [0.0, 4.18, 17.77], [2.09, 6.27, 17.91], [0.05, 4.22, 20.41], [2.06, 6.28, 20.54], [8.36, 4.18, 22.52], [2.11, 4.26, 22.46], [8.32, 6.24, 22.67], [2.3, 5.88, 24.79], [0.09, 3.91, 24.69], [4.17, 0.0, 6.99], [6.28, 2.09, 7.11], [4.18, 0.0, 9.06], [6.27, 8.36, 9.06], [4.18, 2.09, 9.06], [6.27, 2.09, 11.06], [4.18, 0.01, 11.21], [6.27, 2.09, 13.67], [4.18, 0.0, 13.8], [6.27, 2.09, 15.79], [4.18, 2.09, 15.79], [6.27, 0.0, 15.79], [4.18, 0.0, 17.77], [6.27, 2.09, 17.91], [4.22, 8.35, 20.38], [6.32, 2.06, 20.54], [4.17, 8.36, 22.45], [6.24, 0.01, 22.6], [4.2, 2.12, 22.36], [6.18, 2.17, 24.56], [4.03, 0.18, 24.62], [4.17, 4.19, 6.99], [6.28, 6.28, 7.11], [4.18, 4.18, 9.06], [6.27, 4.18, 9.06], [4.18, 6.27, 9.06], [6.27, 6.27, 11.06], [4.18, 4.19, 11.21], [6.27, 6.27, 13.67], [4.18, 4.18, 13.8], [6.27, 6.27, 15.79], [4.18, 6.27, 15.79], [6.27, 4.18, 15.79], [4.18, 4.18, 17.77], [6.27, 6.27, 17.91], [4.2, 4.29, 20.31], [6.31, 6.29, 20.52], [4.23, 4.22, 22.41], [6.31, 4.17, 22.44], [4.21, 6.32, 22.53], [6.22, 6.27, 24.62], [4.3, 4.25, 24.44], [1.69, 0.99, 49.01], [0.58, 7.89, 47.82], [3.33, 1.2, 48.55], [1.02, 2.83, 47.8], [0.48, 5.18, 47.26], [3.36, 2.75, 47.81], [4.69, 0.27, 48.23], [2.74, 6.98, 47.29], [6.16, 3.82, 47.3], [4.55, 3.42, 46.67], [7.03, 5.19, 46.7], [4.5, 7.49, 46.94], [2.08, 5.62, 46.43], [0.45, 1.26, 46.31], [6.07, 6.65, 46.76], [3.4, 4.58, 45.9], [1.43, 6.28, 44.95], [7.23, 4.79, 44.99], [4.09, 8.12, 45.29], [5.06, 2.44, 45.27], [7.29, 2.5, 45.03], [1.83, 0.11, 44.91], [4.54, 1.12, 44.29], [0.21, 5.42, 44.07], [5.67, 6.51, 43.69], [3.24, 4.15, 43.56], [5.62, 0.34, 43.2], [3.26, 1.89, 43.35], [7.76, 6.54, 43.06], [1.03, 4.14, 43.25], [7.41, 2.34, 42.77], [1.53, 0.03, 42.76], [0.36, 7.41, 41.92], [2.42, 1.26, 41.93], [0.21, 3.32, 41.92], [6.51, 1.11, 41.94], [4.47, 5.37, 41.93], [1.44, 2.43, 41.09], [7.5, 8.31, 41.09], [5.7, 1.89, 40.6], [3.22, 0.48, 40.59], [7.79, 4.29, 40.7], [1.14, 6.44, 40.7], [3.32, 6.66, 40.43], [5.61, 4.08, 40.42], [0.28, 5.37, 39.63], [4.47, 1.19, 39.62], [1.58, 2.33, 38.83], [7.36, 0.04, 38.83], [1.35, 4.5, 38.55], [7.58, 6.23, 38.55], [3.76, 2.43, 38.66], [5.17, 8.32, 38.65], [3.23, 6.52, 38.16], [5.71, 4.21, 38.16], [4.54, 3.23, 37.32], [6.61, 5.44, 37.33], [4.39, 7.51, 37.32], [2.33, 5.29, 37.33], [0.29, 1.19, 37.33], [5.62, 6.61, 36.49], [3.31, 4.13, 36.49], [1.52, 6.07, 36.0], [7.4, 4.67, 35.99], [3.6, 0.11, 36.1], [5.32, 2.26, 36.1], [7.5, 2.48, 35.83], [1.43, 8.26, 35.82], [4.46, 1.18, 35.02], [0.28, 5.37, 35.02], [5.76, 6.51, 34.23], [3.18, 4.22, 34.22], [5.54, 0.32, 33.95], [3.4, 2.05, 33.95], [7.95, 6.61, 34.05], [0.99, 4.14, 34.04], [7.41, 2.34, 33.56], [1.53, 0.03, 33.55], [0.36, 7.41, 32.71], [2.42, 1.26, 32.72], [0.21, 3.32, 32.71], [6.51, 1.11, 32.73], [4.47, 5.37, 32.72], [1.44, 2.43, 31.89], [7.5, 8.31, 31.88], [5.75, 1.9, 31.35], [3.18, 0.67, 31.23], [7.66, 4.3, 31.63], [1.15, 6.45, 31.45], [3.37, 6.76, 31.29], [5.54, 4.19, 30.98], [0.21, 5.29, 30.55], [4.52, 1.32, 30.3], [1.77, 2.18, 29.73], [7.19, 8.35, 29.7], [1.23, 4.35, 29.46], [7.24, 6.0, 29.65], [4.12, 2.75, 29.36], [4.98, 8.26, 29.42], [3.62, 5.91, 29.19], [6.23, 4.08, 27.64], [4.56, 3.28, 27.67], [7.14, 5.57, 27.95], [4.55, 7.08, 28.2], [2.22, 5.24, 28.29], [0.13, 1.28, 28.47], [6.1, 6.84, 27.32], [3.0, 4.15, 27.18], [0.56, 5.76, 27.37], [3.27, 7.46, 27.06], [4.82, 1.81, 26.76], [0.64, 8.17, 26.86], [3.6, 0.66, 26.28], [0.5, 3.12, 27.0], [2.05, 1.46, 26.47]], "relaxed_positions_A": [[8.35, 0.0, 6.99], [2.09, 2.09, 7.11], [8.36, 0.0, 9.06], [2.09, 8.36, 9.06], [8.36, 2.09, 9.06], [2.09, 2.09, 11.06], [8.36, 0.01, 11.21], [2.09, 2.09, 13.67], [0.0, 0.0, 13.8], [2.09, 2.09, 15.79], [0.0, 2.09, 15.79], [2.09, 0.0, 15.79], [0.0, 0.0, 17.77], [2.09, 2.09, 17.91], [8.29, 8.27, 20.43], [2.06, 2.09, 20.49], [8.35, 8.32, 22.61], [2.08, 0.01, 22.45], [0.0, 2.07, 22.43], [2.12, 2.17, 24.14], [8.29, 0.01, 24.7], [8.35, 4.19, 6.99], [2.09, 6.28, 7.11], [8.36, 4.18, 9.06], [2.09, 4.18, 9.06], [8.36, 6.27, 9.06], [2.09, 6.27, 11.06], [8.36, 4.19, 11.21], [2.09, 6.27, 13.67], [0.0, 4.18, 13.8], [2.09, 6.27, 15.79], [0.0, 6.27, 15.79], [2.09, 4.18, 15.79], [0.0, 4.18, 17.77], [2.09, 6.27, 17.91], [0.04, 4.21, 20.42], [2.06, 6.28, 20.54], [8.36, 4.18, 22.53], [2.11, 4.26, 22.46], [8.33, 6.24, 22.66], [2.31, 5.91, 24.77], [0.09, 3.91, 24.71], [4.17, 0.0, 6.99], [6.28, 2.09, 7.11], [4.18, 0.0, 9.06], [6.27, 8.36, 9.06], [4.18, 2.09, 9.06], [6.27, 2.09, 11.06], [4.18, 0.01, 11.21], [6.27, 2.09, 13.67], [4.18, 0.0, 13.8], [6.27, 2.09, 15.79], [4.18, 2.09, 15.79], [6.27, 0.0, 15.79], [4.18, 0.0, 17.77], [6.27, 2.09, 17.91], [4.21, 8.35, 20.39], [6.32, 2.06, 20.54], [4.17, 8.36, 22.45], [6.25, 0.01, 22.6], [4.21, 2.11, 22.38], [6.19, 2.16, 24.57], [4.04, 0.16, 24.63], [4.17, 4.19, 6.99], [6.28, 6.28, 7.11], [4.18, 4.18, 9.06], [6.27, 4.18, 9.06], [4.18, 6.27, 9.06], [6.27, 6.27, 11.06], [4.18, 4.19, 11.21], [6.27, 6.27, 13.67], [4.18, 4.18, 13.8], [6.27, 6.27, 15.79], [4.18, 6.27, 15.79], [6.27, 4.18, 15.79], [4.18, 4.18, 17.77], [6.27, 6.27, 17.91], [4.21, 4.28, 20.32], [6.31, 6.29, 20.52], [4.23, 4.21, 22.42], [6.31, 4.19, 22.47], [4.21, 6.31, 22.54], [6.22, 6.27, 24.61], [4.29, 4.25, 24.45], [1.68, 1.0, 49.02], [0.56, 7.9, 47.83], [3.32, 1.21, 48.56], [1.01, 2.83, 47.81], [0.47, 5.18, 47.27], [3.35, 2.76, 47.82], [4.68, 0.28, 48.25], [2.73, 6.99, 47.3], [6.14, 3.83, 47.31], [4.54, 3.42, 46.68], [7.02, 5.2, 46.71], [4.49, 7.49, 46.95], [2.07, 5.63, 46.44], [0.44, 1.27, 46.33], [6.06, 6.66, 46.77], [3.39, 4.58, 45.91], [1.42, 6.29, 44.96], [7.22, 4.8, 45.0], [4.08, 8.12, 45.3], [5.05, 2.45, 45.28], [7.28, 2.5, 45.04], [1.82, 0.12, 44.92], [4.53, 1.13, 44.31], [0.2, 5.43, 44.08], [5.66, 6.51, 43.7], [3.23, 4.16, 43.57], [5.61, 0.35, 43.21], [3.25, 1.89, 43.36], [7.75, 6.54, 43.07], [1.02, 4.14, 43.26], [7.4, 2.34, 42.78], [1.52, 0.04, 42.77], [0.35, 7.42, 41.93], [2.41, 1.27, 41.94], [0.2, 3.33, 41.93], [6.5, 1.12, 41.95], [4.46, 5.38, 41.94], [1.43, 2.44, 41.11], [7.48, 8.32, 41.1], [5.69, 1.9, 40.61], [3.21, 0.49, 40.6], [7.77, 4.3, 40.71], [1.13, 6.44, 40.71], [3.31, 6.67, 40.44], [5.6, 4.08, 40.43], [0.27, 5.37, 39.64], [4.46, 1.2, 39.64], [1.57, 2.34, 38.84], [7.35, 0.05, 38.84], [1.34, 4.51, 38.56], [7.57, 6.23, 38.56], [3.75, 2.44, 38.67], [5.16, 8.32, 38.66], [3.22, 6.52, 38.17], [5.7, 4.22, 38.17], [4.53, 3.24, 37.33], [6.6, 5.45, 37.34], [4.38, 7.51, 37.33], [2.32, 5.3, 37.34], [0.28, 1.19, 37.34], [5.61, 6.62, 36.5], [3.3, 4.14, 36.5], [1.51, 6.08, 36.01], [7.39, 4.67, 36.0], [3.59, 0.12, 36.11], [5.31, 2.26, 36.11], [7.49, 2.48, 35.84], [1.42, 8.26, 35.83], [4.45, 1.19, 35.03], [0.27, 5.38, 35.03], [5.75, 6.52, 34.24], [3.17, 4.23, 34.23], [5.52, 0.33, 33.96], [3.38, 2.05, 33.96], [7.93, 6.62, 34.06], [0.98, 4.14, 34.05], [7.4, 2.34, 33.57], [1.52, 0.04, 33.56], [0.35, 7.42, 32.72], [2.41, 1.27, 32.74], [0.2, 3.33, 32.73], [6.5, 1.12, 32.74], [4.46, 5.38, 32.73], [1.43, 2.44, 31.9], [7.48, 8.32, 31.89], [5.74, 1.91, 31.36], [3.17, 0.67, 31.25], [7.65, 4.31, 31.65], [1.14, 6.46, 31.47], [3.36, 6.76, 31.29], [5.53, 4.19, 30.98], [0.19, 5.3, 30.56], [4.51, 1.32, 30.31], [1.76, 2.18, 29.73], [7.18, 8.38, 29.7], [1.23, 4.36, 29.48], [7.23, 6.02, 29.66], [4.1, 2.75, 29.37], [4.96, 8.25, 29.45], [3.61, 5.91, 29.2], [6.19, 4.1, 27.67], [4.53, 3.29, 27.68], [7.13, 5.58, 27.97], [4.55, 7.07, 28.22], [2.2, 5.24, 28.3], [0.12, 1.29, 28.47], [6.1, 6.86, 27.34], [2.97, 4.13, 27.2], [0.56, 5.76, 27.4], [3.26, 7.46, 27.08], [4.81, 1.81, 26.78], [0.63, 8.18, 26.86], [3.61, 0.65, 26.29], [0.54, 3.15, 26.98], [2.05, 1.45, 26.48]], "largest_force_eV_per_A": 0.013}, "notes_on_the_results": {"warnings": ["In the slab of Ca₄Al₆O₁₃, the elements' potentials have shifted from the bulk's by amounts that differ by 0.37 eV, and their mean places its edges.", "Ca₄Al₆O₁₃'s bare levels, and so the dipole, are those of its partly filled plane, and may be far from a real surface's. So may the line-up, where the crystals hardly bond.", "The joined cell has rearranged, moving an atom of Ca in Ca₄Al₆O₁₃ by 3.4 Å, and another search could end elsewhere.", "Alone, the slab of Ca₄Al₆O₁₃ has rearranged, moving an atom of Ca by 3.5 Å, much as in the joined cell. Its bare levels are that slab's, and the work is measured against it."]}, "run_times": ["structure search with the learned potential PET-MAD and D3 (199 atoms): 713 s on 16 vCPUs (AMD EPYC).", "r²SCAN+rVV10 potentials and edges of a bulk crystal in our DFT code, 2 runs (7 to 23 atoms): 8 to 21 s each on 16 vCPUs (AMD EPYC, Intel Xeon).", "HSE06 band edges of a bulk crystal in our DFT code, 2 runs (7 to 23 atoms): 9 to 90 s each on 16 vCPUs (AMD EPYC).", "r²SCAN+rVV10 relaxation of a slab in our DFT code, 3 runs (84 to 199 atoms): 55 to 402 s each on 16 vCPUs (AMD EPYC, Intel Xeon).", "r²SCAN+rVV10 single point of a slab in our DFT code, 3 runs (84 to 199 atoms): 119 to 746 s each on 16 vCPUs (Intel Xeon)."]}